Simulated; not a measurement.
{"series": "Pairs of an interstitial H with a defect between the sites in silicon, at the charge 0", "what_changes": "the partner", "about": "These values are gathered from the members' own records, and the series may have further members that aren't given here. A pair of members is compared in the methods that have both. The methods disagree on it if two put it in opposite orders, each by more than any stated margin, and it's otherwise too close to tell if one is within that margin. Signs are counted likewise. A percentage is null where the mean size is within the margin. Agreement between methods doesn't show that they're right.", "quantities": [{"quantity": "the relaxation volume, in Å³", "methods_and_checks": ["Plane-wave PAW DFT, from supercells' stresses, with each method on its own lattice. Against measurements, and as a share of their mean size, HSE06 missed the volumes of 12 dopants in Si, Ge, GaAs and diamond by 20% on average, the pressure shifts of 16 levels in Si, Ge, GaAs and InP by 19%, and the traceless dipoles of 6 defects in Si and diamond by 26%, with every clear sign right. Most of those levels' shifts are largely the band's own. No other host was checked, and so no oxide or nitride."], "members": [{"member": "an interstitial C", "HSE06": 9.1, "DD-r²SCAN": 9.5, "r²SCAN": 9.5}, {"member": "an interstitial F", "HSE06": 15.2, "DD-r²SCAN": 15.2, "r²SCAN": 15.3}, {"member": "an interstitial H", "HSE06": 4.8, "DD-r²SCAN": 5.0, "r²SCAN": 5.1}, {"member": "an interstitial N", "HSE06": 13.8, "DD-r²SCAN": 13.9, "r²SCAN": 14.0}], "agreement": {"margin": 0.7, "all methods": {"on_each_member's_sign": {"agree": 4, "disagree": 0}, "on_each_pair's_order": {"agree": 6, "disagree": 0}}, "DD-r²SCAN against HSE06": {"on_each_member's_sign": {"agree": 4, "disagree": 0}, "on_each_pair's_order": {"agree": 6, "disagree": 0}, "mean_difference": 0.175, "mean_absolute_difference_as_percent_of_the_mean_size": 1.6, "mean_absolute_difference_in_changes_between_members_as_percent_of_their_mean_size": 3.6}, "r²SCAN against HSE06": {"on_each_member's_sign": {"agree": 4, "disagree": 0}, "on_each_pair's_order": {"agree": 6, "disagree": 0}, "mean_difference": 0.25, "mean_absolute_difference_as_percent_of_the_mean_size": 2.3, "mean_absolute_difference_in_changes_between_members_as_percent_of_their_mean_size": 2.8}}}]}